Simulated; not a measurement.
{"title": "Ordered monolayers of R–COOH (R = 11-hydroxyundecyl) on bare Mo(110)", "method": "Plane-wave PAW DFT in VASP 6.6.1, at 0 K with no vibrations. rev-vdW-DF2 relaxed the structures, and r²SCAN+rVV10, optB88-vdW and BEEF-vdW are single points on those. The three vdW-DFs use VASP's recommended PAW datasets at 500 eV, and r²SCAN+rVV10 harder ones at 600 eV. The single points have real-space projectors, a dipole correction and on a metal a finer mesh of k-points than the relaxations. Smearing is Gaussian, of 0.15 eV on a metal and otherwise 0.03, and energies are extrapolated to none. At each density, rigid molecules with extended chains were packed from random starts, the learned potential PET-MAD-S with D3 relaxed and varied the best of those, and DFT relaxed the lowest few. The free molecule is the lowest of up to four conformers, with its chain extended. A second search on the potential began from the lowest arrangements of the heads and their protons that it had found with ethyl tails.", "known_errors": "This kind of calculation missed our marks against measured monolayers, each of which was compared at its measured density, or else at the one with the lowest energy per molecule. For 33 layers the change of work function was off by 0.5 to 0.6 eV (69 to 87%, by the functional), mostly too negative, which is about as poor as guessing one value. Only 8 of those were measured from a clean face, and there rev-vdW-DF2 was off by 0.4 eV (56%). The tilts of 22 were off by 23° (109%), mostly too large. The thicknesses of 13 were off by 18%, and the densities of 18 by 19%, both mostly too small. The energies are unchecked. A second, harder search of 55 random layers found a packing over 0.1 eV lower for 3 of them, by up to 0.3 eV (16%). It moved their changes of work function, which depend strongly on the packing, by about 0.14 eV (12%) on average, and by up to 1.6 eV. Finer k-points moved 16 layers' energies by at most 0.02 eV (0.3% on average). The layer is a perfect crystal with at most three molecules in its cell, on a flat face. So small a cell can space the heads unevenly, which overstates a layer's crowding. A real layer has disordered chains, domains and pinholes, and may rebuild the face, as thiolates do on Cu, Ag and Au by binding adatoms. The search started from the stated form of the head, with acidic protons free to move, so another form may be lower. No barrier to forming the layer, or to its falling apart, was calculated. The energies leave out the entropy that a gas loses on binding, and any solvent, so they don't by themselves say which density forms. ", "face": {"name": "bare Mo(110)", "made": "The slab was cut from the bulk crystal, with 4 atomic layers. The lowest 2 are held at the bulk's places. It keeps the lattice constants of r²SCAN+rVV10, and was relaxed again in each layer's own cell."}, "molecule": {"formula": "C₁₂H₂₄O₃", "smiles": "OC(=O)CCCCCCCCCCCO", "R": "11-hydroxyundecyl"}, "equation": "R–COOH → RCOO* + ½ H₂", "notation": "* marks what is on the face, and a negative energy is downhill from the clean face and the gas. A tilt is from the face's normal, and the thickness runs from the clean face's highest atom to each molecule's highest, both other than H, and is averaged over the cell's molecules. The change of work function is that of the vacuum level over the face, against that under the slab.", "layers": [{"molecules_per_nm²": 4.77, "area_per_molecule_Å²": 21.0, "molecules_in_the_cell": 1, "k_points": "9×10", "energy_of_the_equation_per_molecule_eV": {"rev-vdW-DF2": -3.26, "r²SCAN+rVV10": -3.44, "optB88-vdW": -3.68, "BEEF-vdW": -2.45}, "energy_per_area_in_rev-vdW-DF2_eV_per_nm²": -15.5, "change_of_work_function_eV": {"rev-vdW-DF2": -0.31, "r²SCAN+rVV10": -0.35, "optB88-vdW": -0.23, "BEEF-vdW": -0.11}, "work_function_of_the_clean_slab_eV": {"rev-vdW-DF2": 4.83, "r²SCAN+rVV10": 4.76, "optB88-vdW": 4.85, "BEEF-vdW": 4.79}, "tilt_of_each_tail_degrees": [35], "thickness_Å": 14.1, "gauche_bonds_within_the_cell's_tails": 0, "each_molecule's_bonds_to_the_face_Å": ["O–Mo 2.13, O–Mo 2.14, O–Mo 2.17, O–Mo 2.22, C–Mo 2.37, C–Mo 2.54"], "packings_relaxed_with_the_potential": 224, "DFT's_other_packings_above_it_eV_per_molecule": [0.11, 0.2, 0.23], "notes_on_the_results": {"doubts": ["A carboxylate has bent over, and binds through its carbon too, with two single C–O bonds. Its dipole is unlike the upright form's."]}}, {"molecules_per_nm²": 4.09, "area_per_molecule_Å²": 24.5, "molecules_in_the_cell": 2, "k_points": "5×8", "energy_of_the_equation_per_molecule_eV": {"rev-vdW-DF2": -3.24, "r²SCAN+rVV10": -3.41, "optB88-vdW": -3.66, "BEEF-vdW": -2.41}, "energy_per_area_in_rev-vdW-DF2_eV_per_nm²": -13.3, "change_of_work_function_eV": {"rev-vdW-DF2": -1.32, "r²SCAN+rVV10": -1.37, "optB88-vdW": -1.25, "BEEF-vdW": -1.13}, "work_function_of_the_clean_slab_eV": {"rev-vdW-DF2": 4.84, "r²SCAN+rVV10": 4.77, "optB88-vdW": 4.85, "BEEF-vdW": 4.8}, "tilt_of_each_tail_degrees": [48, 45], "thickness_Å": 12.3, "gauche_bonds_within_the_cell's_tails": 0, "each_molecule's_bonds_to_the_face_Å": ["O–Mo 2.15, O–Mo 2.16, O–Mo 2.18, O–Mo 2.20, C–Mo 2.28, C–Mo 2.63", "O–Mo 2.13, O–Mo 2.17, O–Mo 2.18, O–Mo 2.27, C–Mo 2.34, C–Mo 2.48"], "packings_relaxed_with_the_potential": 238, "DFT's_other_packings_above_it_eV_per_molecule": [0.08, 0.09], "notes_on_the_results": {"doubts": ["A carboxylate has bent over, and binds through its carbon too, with two single C–O bonds. Its dipole is unlike the upright form's."]}}, {"molecules_per_nm²": 3.58, "area_per_molecule_Å²": 28.0, "molecules_in_the_cell": 1, "k_points": "8×8", "energy_of_the_equation_per_molecule_eV": {"rev-vdW-DF2": -3.34, "r²SCAN+rVV10": -3.52, "optB88-vdW": -3.73, "BEEF-vdW": -2.58}, "energy_per_area_in_rev-vdW-DF2_eV_per_nm²": -11.9, "change_of_work_function_eV": {"rev-vdW-DF2": -0.79, "r²SCAN+rVV10": -0.87, "optB88-vdW": -0.74, "BEEF-vdW": -0.63}, "work_function_of_the_clean_slab_eV": {"rev-vdW-DF2": 4.86, "r²SCAN+rVV10": 4.76, "optB88-vdW": 4.85, "BEEF-vdW": 4.79}, "tilt_of_each_tail_degrees": [52], "thickness_Å": 11.3, "gauche_bonds_within_the_cell's_tails": 0, "each_molecule's_bonds_to_the_face_Å": ["O–Mo 2.12, O–Mo 2.18, O–Mo 2.18, O–Mo 2.21, C–Mo 2.31, C–Mo 2.48"], "packings_relaxed_with_the_potential": 238, "DFT's_other_packings_above_it_eV_per_molecule": [0.06, 0.08, 0.09], "notes_on_the_results": {"doubts": ["A carboxylate has bent over, and binds through its carbon too, with two single C–O bonds. Its dipole is unlike the upright form's."]}}], "between_the_densities": {"molecules_per_nm²_with_the_lowest_energy_per_molecule": {"rev-vdW-DF2": 3.58, "r²SCAN+rVV10": 3.58, "optB88-vdW": 3.58, "BEEF-vdW": 3.58}, "one_density_is_within_0.05_eV_of_the_lowest_in_every_method": true, "energy_of_each_added_molecule_eV": {"from 3.58 to 4.09 per nm²": {"rev-vdW-DF2": -2.6, "r²SCAN+rVV10": -2.7, "optB88-vdW": -3.2, "BEEF-vdW": -1.3}, "from 4.09 to 4.77 per nm²": {"rev-vdW-DF2": -3.3, "r²SCAN+rVV10": -3.6, "optB88-vdW": -3.8, "BEEF-vdW": -2.7}}, "note": "An added molecule's energy is a small difference between two layers, which magnifies their errors several times."}, "structure_of_one_layer": {"molecules_per_nm²": 4.77, "cell_Å": [[0.908, 5.134, 0.0], [-3.63, 2.567, 0.0], [0.0, 0.0, 42.0]], "atoms_Å": ["Mo -2.72 3.85 1.00 held", "Mo -1.82 5.13 3.22 held", "Mo -1.83 1.27 5.44", "Mo -0.84 2.55 7.59", "Mo 0.00 3.85 1.00 held", "Mo 0.00 0.00 3.22 held", "Mo -2.71 3.86 5.44", "Mo -1.80 5.17 7.80", "Mo -1.82 1.28 1.00 held", "Mo -0.91 2.57 3.22 held", "Mo 0.00 3.85 5.47", "Mo -0.01 0.02 7.54", "O -1.06 3.75 9.34", "C 0.18 3.22 9.62", "O 1.26 4.03 9.33", "C 0.31 2.57 10.98", "C -0.82 1.67 11.46", "C -0.55 1.23 12.91", "C -1.66 0.39 13.54", "C -1.36 0.01 14.99", "C -2.45 -0.84 15.64", "C -2.15 -1.20 17.10", "C -3.24 -2.04 17.75", "C -2.96 -2.40 19.21", "C -4.01 -3.34 19.81", "C -3.69 -3.74 21.25", "O -4.56 -4.78 21.74", "H 1.27 2.02 11.00", "H 0.43 3.42 11.69", "H -0.91 0.79 10.80", "H -1.79 2.20 11.39", "H -0.39 2.13 13.53", "H 0.40 0.67 12.95", "H -1.83 -0.52 12.94", "H -2.62 0.95 13.50", "H -1.20 0.93 15.59", "H -0.40 -0.54 15.03", "H -2.60 -1.77 15.06", "H -3.42 -0.29 15.59", "H -2.00 -0.27 17.68", "H -1.19 -1.74 17.15", "H -3.38 -2.98 17.17", "H -4.21 -1.51 17.69", "H -1.96 -2.87 19.29", "H -2.91 -1.47 19.82", "H -4.08 -4.26 19.20", "H -5.00 -2.86 19.77", "H -2.68 -4.16 21.31", "H -3.73 -2.85 21.91", "H -5.45 -4.41 21.86"]}, "run_times": ["rev-vdW-DF2 relaxation of a molecule in VASP, with the learned potential PET-MAD-S choosing the steps, 3 runs (39 atoms): 444 to 536 s each on 32 vCPUs (AMD EPYC).", "single points of a molecule in VASP, in rev-vdW-DF2, optB88-vdW, BEEF-vdW (39 atoms): 585 s on 32 vCPUs (AMD EPYC).", "single points of a molecule in VASP, in r²SCAN+rVV10 (39 atoms): 527 s on 32 vCPUs (AMD EPYC).", "rev-vdW-DF2 relaxation of a molecule in VASP, with the learned potential PET-MAD-S choosing the steps (2 atoms): 160 s on 8 vCPUs (AMD EPYC).", "single points of a molecule in VASP, in rev-vdW-DF2, optB88-vdW, BEEF-vdW (2 atoms): 206 s on 8 vCPUs (AMD EPYC).", "single points of a molecule in VASP, in r²SCAN+rVV10 (2 atoms): 183 s on 8 vCPUs (AMD EPYC).", "search over packings with the learned potential PET-MAD-S and D3, 12 runs (22 to 54 atoms): 124 to 441 s each on 16 vCPUs (AMD EPYC, Intel Xeon).", "rev-vdW-DF2 relaxation in VASP, with the learned potential PET-MAD-S choosing the steps, 14 runs (12 to 50 atoms): 832 to 4,450 s each on 16 vCPUs (AMD EPYC, Intel Xeon).", "single points in VASP, in rev-vdW-DF2, optB88-vdW, BEEF-vdW, 7 runs (12 to 50 atoms): 2,223 to 6,617 s each on 16 vCPUs (AMD EPYC, Intel Xeon).", "single points in VASP, in r²SCAN+rVV10, 6 runs (12 to 104 atoms): 1,374 to 6,740 s each on 32 vCPUs (AMD EPYC, Intel Xeon).", "single points in VASP, in rev-vdW-DF2, with spin (50 atoms): 916 s on 16 vCPUs (AMD EPYC).", "search over packings with the learned potential PET-MAD-S and D3, 6 runs (48 to 104 atoms): 302 to 1,348 s each on 32 vCPUs (AMD EPYC).", "rev-vdW-DF2 relaxation in VASP, with the learned potential PET-MAD-S choosing the steps, 8 runs (54 to 104 atoms): 1,030 to 3,699 s each on 32 vCPUs (AMD EPYC, Intel Xeon).", "single points in VASP, in rev-vdW-DF2, optB88-vdW, BEEF-vdW, 5 runs (54 to 104 atoms): 1,908 to 5,401 s each on 32 vCPUs (AMD EPYC).", "single points in VASP, in rev-vdW-DF2, with spin, 2 runs (54 to 104 atoms): 1,063 to 2,268 s each on 32 vCPUs (AMD EPYC)."]}